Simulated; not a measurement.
{"material": "F-43m GaP(110) on Fm-3m K₂SiF₆(110)", "family": "junctions of semiconductors and insulators", "design": {"substrate": "K2SiF6", "film": "GaP", "fit": 1}, "method": "One abrupt interface between two stoichiometric slabs in vacuum, at 0 K, with the film strained to the substrate. Indices are on the axes of each space group's standard setting. Each crystal was relaxed beforehand in r²SCAN+rVV10 in VASP. The learned potential PET-MAD ranked its faces and endings, and with D3 chose the arrangement, and but for magnetic metals and some other magnets set the film's thinning and inner displacements and each slab's far face, which DFT holds as they are. r²SCAN+rVV10 in our DFT code (PAW, 480 eV, dipole correction) relaxed up to 6 Å on each side of the interface, and the same atoms of each slab alone, for up to three pairs of endings. The values are those of the pair with the highest work of separation less the cost of its two cuts, which is the potential's less what the bare slabs gain in DFT. Band edges are those of the unstrained bulk crystals in HSE06, plus any spin–orbit shift from r²SCAN in VASP, lined up by the atoms' potentials in each slab's middle, and followed to the interface along any field there.", "check_against_measurements": {"summary": "The valence offsets were compared with published measurements on 103 pairs, whatever face was measured, and the conduction offsets on 40, many of them derived from measured gaps. They were 0.91 and 0.93 eV off (root mean square). Half of the valence offsets were within 0.38 eV, but 19 missed by over 1 eV, and the worst by 3.9 eV. Sorted afterwards, those with a face that is said to be made neutral by a partly filled plane, or with a warning of a field, did no better than predicting no change, and those with a gap of over 6 eV were about 1.2 eV off. The work and the dipole are unchecked. About a fifth of the library was added after this comparison: most of its magnets, ordered alloys and semimetals, every crystal of over 24 atoms, and those with Pr, Nd or a noble gas.", "properties": {"valence offset": {"bar": "missed, with a mean error in a change of 0.92 eV, against a bar of 0.35 and 1.76 for predicting no change", "least_change_taken_as_resolved": "0.95 eV"}, "conduction offset": {"bar": "missed, with a mean error in a change of 0.70 eV, against a bar of 0.35 and 1.42 for predicting no change", "least_change_taken_as_resolved": "0.95 eV"}}}, "known_limit": "Our DFT code often warns that a k-mesh, which is shifted off Γ, lacks the crystal's symmetry. For 107 bulk crystals with that warning, the HSE06 gaps were within 0.1 eV of VASP's. Its effect on the slabs is untested.", "warnings": ["Nothing tests how far the two crystals would react in time, or whether this interface could be grown. Other faces, endings or oxygen contents can give very different values."], "substrate": {"formula": "K2SiF6", "space_group": "Fm-3m", "lattice_lengths_A": [7.905, 7.905, 7.905], "face": "(110)", "cells_in_the_ending": 1, "outer_planes_before_relaxing": "F₂, K₂SiF₂ at 1.2 Å, F₂ at 2.4 Å, F₂ at 2.8 Å", "on_the_relaxed_bare_face": "each element's outermost atom lies at a depth of 0.0 Å for F, 1.1 Å for Si and 1.2 Å for K", "hse06_gap_eV": 10.2, "r2scan_rvv10_gap_without_spin_orbit_coupling_eV": 8.76, "spin_orbit_coupling_included": false, "bare_ionisation_energy_eV": 10.39, "bare_electron_affinity_eV": 0.18}, "film": {"formula": "GaP", "space_group": "F-43m", "lattice_lengths_A": [5.434, 5.434, 5.434], "face": "(110)", "cells_in_the_ending": 1, "outer_planes_before_relaxing": "GaP, GaP at 1.9 Å", "on_the_relaxed_bare_face": "each element's outermost atom lies at a depth of 0.0 Å for P and 0.6 Å for Ga", "note": "The lattice lengths are the unstrained crystal's, and the bare levels the strained film's.", "hse06_gap_eV": 2.21, "r2scan_rvv10_gap_without_spin_orbit_coupling_eV": 1.79, "spin_orbit_coupling_included": true, "bare_ionisation_energy_eV": 5.82, "bare_electron_affinity_eV": 3.61}, "fit": "2 cells of GaP(110) on 1 of K₂SiF₆(110), with [001] along [1-10], in 44.2 Å² and 103 atoms; the film is strained by +2.9% and +2.9% in the plane and −1.2% along its normal", "values": {"valence_offset_eV": 5.43, "conduction_offset_eV": -2.56, "work_of_separation_J_per_m2": 0.32, "shortest_distance_across_A": 2.23, "interface_dipole_eV": 0.87, "alignment": "straddling (type I), with the lower conduction edge in GaP and the higher valence edge in GaP"}, "standard_errors": {}, "definitions": {"valence_offset_eV": "The film's valence edge less the substrate's.", "conduction_offset_eV": "The film's conduction edge less the substrate's.", "work_of_separation_J_per_m2": "The energy to part the interface into two relaxed slabs, with the film still strained.", "shortest_distance_across_A": "The shortest distance between an atom of the substrate and one of the film.", "interface_dipole_eV": "How far joining raises the film's levels against the substrate's, from where a common vacuum level puts them."}, "search": ["the learned potential PET-MAD, with D3's dispersion, relaxed 32 placings, and has a work of separation of 0.36 J/m² for this one", "K₂SiF₆ ends, before relaxing and in one cell of its face, in F₂, K₂SiF₂ at 1.2 Å, F₂ at 2.4 Å, F₂ at 2.8 Å", "GaP ends, before relaxing and in one cell of its face, in GaP, GaP at 1.9 Å"], "other_endings": [], "bonding": "shortest distance across 2.23 Å (Ga–F, the film's atom first); contacts within 1.17 times their covalent radii and 0.7 Å of both atoms' shortest: P–K 4.5 per nm² at 3.25 Å", "structure": {"cell_A": [[5.589, 0.0, 0.0], [0.0, 7.905, 0.0], [0.0, 0.0, 51.84]], "symbols": "F F K K Si F F F F F F K K Si F F F F F F K K Si F F F F F F K K Si F F F F F F K K Si F F F F F F K K Si F F F F F F K K Si F F F F Ga P Ga P Ga P Ga P Ga P Ga P Ga P Ga P Ga P Ga P Ga P Ga P Ga P Ga P Ga P Ga P Ga P Ga P Ga P Ga P", "substrate_atoms": 63, "positions_from_the_learned_potential_A": [[4.36, 0.01, 6.63], [1.22, 0.01, 6.63], [2.79, 1.87, 7.84], [2.79, 6.04, 7.83], [5.59, 0.0, 7.76], [5.59, 6.21, 7.81], [5.58, 1.7, 7.82], [1.19, 0.0, 9.01], [4.4, 0.0, 9.01], [1.6, 3.95, 9.36], [3.98, 3.95, 9.36], [5.59, 5.96, 10.61], [5.59, 1.95, 10.61], [2.79, 3.95, 10.57], [2.79, 2.26, 10.57], [2.79, 5.65, 10.58], [3.99, 3.95, 11.76], [1.59, 3.95, 11.76], [4.39, 0.0, 12.25], [1.2, 0.0, 12.25], [2.79, 1.98, 13.45], [2.79, 5.93, 13.45], [0.0, 0.0, 13.45], [5.59, 6.21, 13.45], [5.59, 1.7, 13.45], [1.2, 0.0, 14.65], [4.39, 0.0, 14.65], [1.59, 3.95, 15.04], [4.0, 3.95, 15.04], [0.0, 5.93, 16.24], [5.59, 1.98, 16.24], [2.79, 3.95, 16.24], [2.79, 2.25, 16.24], [2.79, 5.65, 16.24], [4.0, 3.95, 17.44], [1.59, 3.95, 17.44], [4.39, 0.0, 17.84], [1.2, 0.0, 17.84], [2.79, 1.98, 19.04], [2.79, 5.93, 19.04], [0.0, 0.0, 19.04], [0.0, 6.21, 19.04], [0.0, 1.7, 19.04], [1.2, 0.0, 20.24], [4.39, 0.0, 20.24], [1.61, 3.95, 20.72], [4.01, 3.95, 20.71], [0.01, 5.95, 21.86], [0.01, 1.95, 21.86], [2.81, 3.95, 21.9], [2.81, 2.26, 21.9], [2.82, 5.64, 21.91], [4.01, 3.95, 23.11], [1.63, 3.95, 23.12], [4.36, 7.9, 23.72], [1.16, 7.9, 23.41], [2.83, 1.96, 24.64], [2.83, 5.93, 24.65], [0.12, 7.9, 24.76], [0.07, 6.21, 24.75], [0.07, 1.68, 24.74], [1.43, 7.9, 25.78], [4.63, 7.9, 26.12], [1.25, 1.98, 44.64], [0.13, 0.0, 45.21], [4.43, 0.01, 43.22], [3.06, 1.98, 43.16], [1.62, 1.99, 41.24], [0.24, 0.01, 41.27], [4.43, 0.01, 39.37], [3.06, 1.99, 39.37], [1.64, 1.99, 37.47], [0.26, 0.01, 37.47], [4.43, 0.01, 35.57], [3.06, 1.99, 35.57], [1.64, 1.99, 33.67], [0.26, 0.01, 33.67], [4.44, 0.01, 31.76], [3.04, 1.98, 31.78], [1.63, 1.97, 29.85], [0.25, 0.01, 29.82], [4.11, 0.01, 28.17], [2.94, 2.04, 27.91], [1.25, 5.93, 44.64], [0.13, 3.96, 45.21], [4.43, 3.96, 43.22], [3.06, 5.94, 43.16], [1.62, 5.94, 41.24], [0.24, 3.96, 41.27], [4.43, 3.96, 39.37], [3.06, 5.94, 39.37], [1.64, 5.94, 37.47], [0.26, 3.96, 37.47], [4.43, 3.96, 35.57], [3.06, 5.94, 35.57], [1.64, 5.94, 33.67], [0.26, 3.96, 33.67], [4.4, 3.96, 31.81], [3.04, 5.95, 31.78], [1.62, 5.95, 29.85], [0.29, 3.96, 29.94], [4.1, 3.96, 28.48], [2.94, 5.88, 27.91]], "relaxed_positions_A": [[4.36, 0.01, 6.63], [1.22, 0.01, 6.63], [2.79, 1.87, 7.84], [2.79, 6.04, 7.83], [5.59, 0.0, 7.76], [5.59, 6.21, 7.81], [5.58, 1.7, 7.82], [1.19, 0.0, 9.01], [4.4, 0.0, 9.01], [1.6, 3.95, 9.36], [3.98, 3.95, 9.36], [5.59, 5.96, 10.61], [5.59, 1.95, 10.61], [2.79, 3.95, 10.57], [2.79, 2.26, 10.57], [2.79, 5.65, 10.58], [3.99, 3.95, 11.76], [1.59, 3.95, 11.76], [4.39, 0.0, 12.25], [1.2, 0.0, 12.25], [2.79, 1.98, 13.45], [2.79, 5.93, 13.45], [0.0, 0.0, 13.45], [5.59, 6.21, 13.45], [5.59, 1.7, 13.45], [1.2, 0.0, 14.65], [4.39, 0.0, 14.65], [1.59, 3.95, 15.04], [4.0, 3.95, 15.04], [0.0, 5.93, 16.24], [5.59, 1.98, 16.24], [2.79, 3.95, 16.24], [2.79, 2.25, 16.24], [2.79, 5.65, 16.24], [4.0, 3.95, 17.44], [1.59, 3.95, 17.44], [4.39, 0.0, 17.84], [1.2, 0.0, 17.84], [2.79, 1.98, 19.04], [2.79, 5.93, 19.04], [0.0, 0.0, 19.04], [0.0, 6.21, 19.04], [0.0, 1.7, 19.04], [1.2, 0.0, 20.24], [4.39, 0.0, 20.24], [1.6, 3.95, 20.67], [4.0, 3.95, 20.67], [0.01, 5.95, 21.87], [0.01, 1.96, 21.87], [2.81, 3.95, 21.86], [2.81, 2.26, 21.86], [2.81, 5.65, 21.86], [4.01, 3.95, 23.07], [1.62, 3.95, 23.07], [4.36, 7.9, 23.62], [1.17, 7.9, 23.38], [2.82, 1.95, 24.63], [2.82, 5.96, 24.63], [0.1, 7.91, 24.71], [0.06, 6.22, 24.67], [0.06, 1.69, 24.67], [1.39, 7.91, 25.75], [4.58, 7.91, 26.02], [1.25, 1.98, 44.63], [0.13, 0.0, 45.21], [4.42, 0.0, 43.21], [3.06, 1.98, 43.15], [1.62, 1.98, 41.24], [0.24, 0.01, 41.27], [4.43, 0.01, 39.36], [3.05, 1.98, 39.36], [1.63, 1.98, 37.46], [0.26, 0.01, 37.46], [4.43, 0.01, 35.56], [3.05, 1.98, 35.56], [1.63, 1.98, 33.67], [0.26, 0.01, 33.67], [4.44, 0.01, 31.75], [3.04, 1.97, 31.76], [1.63, 1.97, 29.83], [0.26, 0.01, 29.81], [4.11, 0.01, 28.2], [2.95, 2.04, 27.88], [1.25, 5.93, 44.63], [0.13, 3.95, 45.21], [4.42, 3.96, 43.21], [3.06, 5.93, 43.15], [1.62, 5.94, 41.24], [0.24, 3.96, 41.27], [4.43, 3.96, 39.36], [3.05, 5.93, 39.36], [1.63, 5.93, 37.46], [0.26, 3.96, 37.46], [4.43, 3.96, 35.56], [3.05, 5.93, 35.56], [1.63, 5.93, 33.67], [0.26, 3.96, 33.67], [4.4, 3.96, 31.8], [3.04, 5.95, 31.76], [1.63, 5.94, 29.83], [0.3, 3.96, 29.92], [4.1, 3.96, 28.48], [2.95, 5.88, 27.88]], "largest_force_eV_per_A": 0.042}, "run_times": ["structure search with the learned potential PET-MAD and D3 (103 atoms): 241 s on 16 vCPUs (AMD EPYC).", "r²SCAN+rVV10 potentials and edges of a bulk crystal in our DFT code, 2 runs (2 to 9 atoms): 3 to 5 s each on 16 vCPUs (AMD EPYC).", "HSE06 band edges of a bulk crystal in our DFT code, 2 runs (2 to 9 atoms): 8 to 10 s each on 16 vCPUs (AMD EPYC, Intel Xeon).", "r²SCAN+rVV10 relaxation of a slab in our DFT code, 3 runs (40 to 103 atoms): 13 to 344 s each on 16 vCPUs (AMD EPYC, Intel Xeon).", "r²SCAN+rVV10 single point of a slab in our DFT code, 3 runs (40 to 103 atoms): 21 to 175 s each on 16 vCPUs (Intel Xeon)."]}